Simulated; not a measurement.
{"series": "Thermal ALD from Ti(N(CH3)2)4 and AlCl3 and then H2", "what_changes": "the film or its face", "about": "These values are gathered from the members' own records, and the series may have further members that aren't given here. A pair of members is compared in the methods that have both. The methods disagree on it if two put it in opposite orders, each by more than any stated margin, and it's otherwise too close to tell if one is within that margin. Signs are counted likewise. A percentage is null where the mean size is within the margin. Agreement between methods doesn't show that they're right.", "quantities": [{"quantity": "the lowest temperature at which one dose of the precursor by itself leaves a C atom a nm² in broken ligands, in K", "methods_and_checks": ["Our own mean-field simulations of thermal ALD on one face of the film, every 25 °C from 50 to 650 °C, with rate constants from plane-wave DFT: rev-vdW-DF2's structures and vibrations, and each functional's single points. Doses are 10 Pa of the precursor for 2 s and 100 Pa of each co-reactant for 10 s. optB88-vdW is close kin to rev-vdW-DF2, and RPBE has no dispersion, which can give a molecule a false barrier to landing. The model has only the film's own surface and buries free carbon only where a quantity says so, so it can miss the decomposition that ends a real window. It assumes that by-products never return, so that an uphill cycle can run, that a dose of Si or B limits itself, and that just one layer of a compound film can react in a cycle, and mixes freely. It also assumes that H and a co-reactant's own species don't crowd the precursor's, though in DFT's layers they do. Many windows rest on that, so a note gives rev-vdW-DF2's value with shared crowding where it differs. Each cycle has its own list of steps, whose choice can change a carbon-bearing precursor's growth hundreds of times, and decide whether there is any. A full layer can jam, since a step's products need their whole size in it, which can give a false lack of growth. Growth can be very sensitive to those sizes: making one residue 7% smaller cut one cycle's a hundredfold, and giving fragments that differ only in H their own sizes, in place of one, moved some onsets by over 200 K, in several functionals alike. Growth counts as the film's where it's near its composition, the precursor doesn't go on depositing with its residues, and no one foreign solid stays favoured, with over one atom a nm² of its foreign elements on the face, through all the doses (in unlimited growth, the precursor's) of the last cycle, or of most of the last ones where they swing. One usually is after some dose, so a real film may be impure. Growth doesn't count as self-limited where a longer dose of the precursor, or of a co-reactant with Al or Zn, was found to raise the deposit steeply, to several layers. All four functionals put every checked deposition from a halide, a carbonyl or RuO4 too far uphill, by about half of its enthalpy's mean size, so a lack of growth, or etching, may be false even where they agree. This model missed our pass mark against published processes (70% of each outcome right, and temperatures within 50 K, better than guessing their median and 75% in order). So did an earlier version, whose cases guided its changes. It ran at its own doses, on flat faces, and is fitted to no case, but wasn't built blind to any. Growth counted, self-limited or not, at any temperature that the paper tried, unless one foreign solid stayed favoured. The figures are rev-vdW-DF2's. Its new cases are too few for a pass. Of 6 processes that grew the metal, it grew it in 3, but all of those are just old cases with one more dose. In 6 that grew an oxide or a nitride, it grew no metal, but nothing else either. For 7 precursors, its temperatures of decomposition were a mean 219 K from the published ones (42% of the absolute temperature; +162 K with its sign), or 120 K (23%; +40 K) if their carbon can become graphite, against 85 K for guessing their median. Many of the published ones are only upper bounds, and one is disputed. On the old cases, which are no test of the changes, it grew the metal in 19 of the 24 that did (RPBE in 4, and rev-vdW-DF2 in 2 if every adsorbate crowds every other), and wrongly in 3 of the 11 that didn't. It was off by 78 K (16%; +58 K) in 18 lowest reported temperatures of growth, against 47 K for guessing, and by 267 K (50%; +255 K) in 8 of decomposition, or 126 K (24%; +37 K) with graphite, against 86 K. Temperatures outside 50 to 650 °C count as those ends, and without graphite 9 of the 15 precursors didn't decompose below 650 °C. Most of the processes that grew the metal burn the ligands of Ru, Rh or Ir, and none confirms the model's growth from a chloride, or of a silicide or an aluminide. The model also missed our pass mark on published processes for Co, Cu, Ni, Pt, W and four nitrides, with no silicide or aluminide among them. They were listed beforehand, but the model was then changed after runs on closely related cycles, and a few weren't calculated. In rev-vdW-DF2 it grew the metal in 13 of 15 that did (7 if every adsorbate crowds every other, and 4 in RPBE), though two of those were only a Cu precursor's own decomposition. The count stayed at 13 until more of nitrogen's steps were added, which made it 14, but that came after these results had been seen, so the gain is no test. It grew the metal in just 2 of 12 more that had been set aside as poorer tests. It grew a conducting nitride in 2 of 10 that did, and only from 450 °C. Of 28 that gave an oxide, another nitride or nothing, it wrongly grew the conductor in 11 (4 with that crowding), and nothing in 14. With O₂ or O₃ as the only co-reactant, all 12 processes of Co, Cu, Ni and W really gave oxides, but it gave the metal in 7. It was off by a mean 122 K (23% of the absolute temperature; +89 K with its sign) in 11 lowest reported temperatures of growth, most of all on the nitrides, against 79 K for guessing their median. In 11 temperatures of decomposition, many only bounds and none on Cu or Ni, it was off by 264 K (51%; +264 K), or 135 K (26%; +84 K) with graphite, against 66 K. Those figures count as 650 °C the 2 that didn't grow below that, and the 7 that didn't decompose (1 with graphite)."], "members": [{"member": "Al₃Ti(110)", "note": "None up to 923 K in RPBE. The precursor's carbon has no sink in the model's main runs, so any that stays shuts the face, and limits the growth by assumption. A lack of deposition by the precursor alone, or a window's upper end, is therefore no sign that it's stable. In the other limit, if its carbon can also become graphite with no barrier, which may be too easy, the precursor alone first goes on depositing at 625 °C in rev-vdW-DF2. Only bare C atoms and chains become graphite, so any other fragments can jam the face, and delay that by over 100 K. Near or below the simulated amounts of C* and N*, DFT's layers rebuild the face or react, so their saturation is unsure, and a real face may go on reacting.", "rev-vdW-DF2": 373.0, "r²SCAN+rVV10": 398.0, "optB88-vdW": 373.0}, {"member": "γ-TiAl(110)", "note": "None up to 923 K in RPBE. The precursor's carbon has no sink in the model's main runs, so any that stays shuts the face, and limits the growth by assumption. A lack of deposition by the precursor alone, or a window's upper end, is therefore no sign that it's stable. In the other limit, if its carbon can also become graphite with no barrier, which may be too easy, the precursor alone still stops up to 650 °C in rev-vdW-DF2. Other residues, or fragments that don't reach bare C, can still shut the face, so that is no sign of stability either. Near or below the simulated amounts of C*, DFT's layers rebuild the face or react, so their saturation is unsure, and a real face may go on reacting.", "rev-vdW-DF2": 373.0, "r²SCAN+rVV10": 398.0, "optB88-vdW": 373.0}], "agreement": {"margin": 25.0, "all methods": {"on_each_member's_sign": {"agree": 2, "disagree": 0}, "on_each_pair's_order": {"agree": 0, "disagree": 0, "too_close_to_tell": 1}}, "r²SCAN+rVV10 against rev-vdW-DF2": {"on_each_member's_sign": {"agree": 2, "disagree": 0}, "on_each_pair's_order": {"agree": 0, "disagree": 0, "too_close_to_tell": 1}, "mean_difference": 25.0, "mean_absolute_difference_as_percent_of_the_mean_size": 6.7, "mean_absolute_difference_in_changes_between_members_as_percent_of_their_mean_size": null}, "optB88-vdW against rev-vdW-DF2": {"on_each_member's_sign": {"agree": 2, "disagree": 0}, "on_each_pair's_order": {"agree": 0, "disagree": 0, "too_close_to_tell": 1}, "mean_difference": 0.0, "mean_absolute_difference_as_percent_of_the_mean_size": 0.0, "mean_absolute_difference_in_changes_between_members_as_percent_of_their_mean_size": null}}}, {"quantity": "the width of the film's window of self-limited growth up to 400 °C, in K (25 for each temperature in it)", "methods_and_checks": ["Our own mean-field simulations of thermal ALD on one face of the film, every 25 °C from 50 to 650 °C, with rate constants from plane-wave DFT: rev-vdW-DF2's structures and vibrations, and each functional's single points. Doses are 10 Pa of the precursor for 2 s and 100 Pa of each co-reactant for 10 s. optB88-vdW is close kin to rev-vdW-DF2, and RPBE has no dispersion, which can give a molecule a false barrier to landing. The model has only the film's own surface and buries free carbon only where a quantity says so, so it can miss the decomposition that ends a real window. It assumes that by-products never return, so that an uphill cycle can run, that a dose of Si or B limits itself, and that just one layer of a compound film can react in a cycle, and mixes freely. It also assumes that H and a co-reactant's own species don't crowd the precursor's, though in DFT's layers they do. Many windows rest on that, so a note gives rev-vdW-DF2's value with shared crowding where it differs. Each cycle has its own list of steps, whose choice can change a carbon-bearing precursor's growth hundreds of times, and decide whether there is any. A full layer can jam, since a step's products need their whole size in it, which can give a false lack of growth. Growth can be very sensitive to those sizes: making one residue 7% smaller cut one cycle's a hundredfold, and giving fragments that differ only in H their own sizes, in place of one, moved some onsets by over 200 K, in several functionals alike. Growth counts as the film's where it's near its composition, the precursor doesn't go on depositing with its residues, and no one foreign solid stays favoured, with over one atom a nm² of its foreign elements on the face, through all the doses (in unlimited growth, the precursor's) of the last cycle, or of most of the last ones where they swing. One usually is after some dose, so a real film may be impure. Growth doesn't count as self-limited where a longer dose of the precursor, or of a co-reactant with Al or Zn, was found to raise the deposit steeply, to several layers. All four functionals put every checked deposition from a halide, a carbonyl or RuO4 too far uphill, by about half of its enthalpy's mean size, so a lack of growth, or etching, may be false even where they agree. This model missed our pass mark against published processes (70% of each outcome right, and temperatures within 50 K, better than guessing their median and 75% in order). So did an earlier version, whose cases guided its changes. It ran at its own doses, on flat faces, and is fitted to no case, but wasn't built blind to any. Growth counted, self-limited or not, at any temperature that the paper tried, unless one foreign solid stayed favoured. The figures are rev-vdW-DF2's. Its new cases are too few for a pass. Of 6 processes that grew the metal, it grew it in 3, but all of those are just old cases with one more dose. In 6 that grew an oxide or a nitride, it grew no metal, but nothing else either. For 7 precursors, its temperatures of decomposition were a mean 219 K from the published ones (42% of the absolute temperature; +162 K with its sign), or 120 K (23%; +40 K) if their carbon can become graphite, against 85 K for guessing their median. Many of the published ones are only upper bounds, and one is disputed. On the old cases, which are no test of the changes, it grew the metal in 19 of the 24 that did (RPBE in 4, and rev-vdW-DF2 in 2 if every adsorbate crowds every other), and wrongly in 3 of the 11 that didn't. It was off by 78 K (16%; +58 K) in 18 lowest reported temperatures of growth, against 47 K for guessing, and by 267 K (50%; +255 K) in 8 of decomposition, or 126 K (24%; +37 K) with graphite, against 86 K. Temperatures outside 50 to 650 °C count as those ends, and without graphite 9 of the 15 precursors didn't decompose below 650 °C. Most of the processes that grew the metal burn the ligands of Ru, Rh or Ir, and none confirms the model's growth from a chloride, or of a silicide or an aluminide. The model also missed our pass mark on published processes for Co, Cu, Ni, Pt, W and four nitrides, with no silicide or aluminide among them. They were listed beforehand, but the model was then changed after runs on closely related cycles, and a few weren't calculated. In rev-vdW-DF2 it grew the metal in 13 of 15 that did (7 if every adsorbate crowds every other, and 4 in RPBE), though two of those were only a Cu precursor's own decomposition. The count stayed at 13 until more of nitrogen's steps were added, which made it 14, but that came after these results had been seen, so the gain is no test. It grew the metal in just 2 of 12 more that had been set aside as poorer tests. It grew a conducting nitride in 2 of 10 that did, and only from 450 °C. Of 28 that gave an oxide, another nitride or nothing, it wrongly grew the conductor in 11 (4 with that crowding), and nothing in 14. With O₂ or O₃ as the only co-reactant, all 12 processes of Co, Cu, Ni and W really gave oxides, but it gave the metal in 7. It was off by a mean 122 K (23% of the absolute temperature; +89 K with its sign) in 11 lowest reported temperatures of growth, most of all on the nitrides, against 79 K for guessing their median. In 11 temperatures of decomposition, many only bounds and none on Cu or Ni, it was off by 264 K (51%; +264 K), or 135 K (26%; +84 K) with graphite, against 66 K. Those figures count as 650 °C the 2 that didn't grow below that, and the 7 that didn't decompose (1 with graphite)."], "members": [{"member": "Al₃Ti(110)", "note": "The precursor's carbon has no sink in the model's main runs, so any that stays shuts the face, and limits the growth by assumption. A lack of deposition by the precursor alone, or a window's upper end, is therefore no sign that it's stable. In the other limit, if its carbon can also become graphite with no barrier, which may be too easy, the precursor alone first goes on depositing at 625 °C in rev-vdW-DF2. Only bare C atoms and chains become graphite, so any other fragments can jam the face, and delay that by over 100 K. In rev-vdW-DF2 at 325 to 400 °C a dose converts or removes nearly all of the main solid in the one layer within reach, so with a deeper reach it might go on. Near or below the simulated amounts of C*, Cl* and N*, DFT's layers rebuild the face or react, so their saturation is unsure, and a real face may go on reacting.", "rev-vdW-DF2": 0.0, "r²SCAN+rVV10": 0.0, "optB88-vdW": 0.0, "RPBE": 0.0}, {"member": "γ-TiAl(110)", "note": "The precursor's carbon has no sink in the model's main runs, so any that stays shuts the face, and limits the growth by assumption. A lack of deposition by the precursor alone, or a window's upper end, is therefore no sign that it's stable. In the other limit, if its carbon can also become graphite with no barrier, which may be too easy, the precursor alone still stops up to 650 °C in rev-vdW-DF2. Other residues, or fragments that don't reach bare C, can still shut the face, so that is no sign of stability either. In rev-vdW-DF2 at 325 to 400 °C a dose converts or removes nearly all of the main solid in the one layer within reach, so with a deeper reach it might go on. Near or below the simulated amounts of C* and Cl*, DFT's layers rebuild the face or react, so their saturation is unsure, and a real face may go on reacting.", "rev-vdW-DF2": 0.0, "r²SCAN+rVV10": 0.0, "optB88-vdW": 0.0, "RPBE": 0.0}], "agreement": {"margin": 25.0, "all methods but RPBE": {"on_each_member's_sign": {"agree": 0, "disagree": 0, "too_close_to_tell": 2}, "on_each_pair's_order": {"agree": 0, "disagree": 0, "too_close_to_tell": 1}}, "all methods": {"on_each_member's_sign": {"agree": 0, "disagree": 0, "too_close_to_tell": 2}, "on_each_pair's_order": {"agree": 0, "disagree": 0, "too_close_to_tell": 1}}, "r²SCAN+rVV10 against rev-vdW-DF2": {"on_each_member's_sign": {"agree": 0, "disagree": 0, "too_close_to_tell": 2}, "on_each_pair's_order": {"agree": 0, "disagree": 0, "too_close_to_tell": 1}, "mean_difference": 0.0, "mean_absolute_difference_as_percent_of_the_mean_size": null, "mean_absolute_difference_in_changes_between_members_as_percent_of_their_mean_size": null}, "optB88-vdW against rev-vdW-DF2": {"on_each_member's_sign": {"agree": 0, "disagree": 0, "too_close_to_tell": 2}, "on_each_pair's_order": {"agree": 0, "disagree": 0, "too_close_to_tell": 1}, "mean_difference": 0.0, "mean_absolute_difference_as_percent_of_the_mean_size": null, "mean_absolute_difference_in_changes_between_members_as_percent_of_their_mean_size": null}, "RPBE against rev-vdW-DF2": {"on_each_member's_sign": {"agree": 0, "disagree": 0, "too_close_to_tell": 2}, "on_each_pair's_order": {"agree": 0, "disagree": 0, "too_close_to_tell": 1}, "mean_difference": 0.0, "mean_absolute_difference_as_percent_of_the_mean_size": null, "mean_absolute_difference_in_changes_between_members_as_percent_of_their_mean_size": null}}}]}